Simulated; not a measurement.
{"property": "nucleation of a metal on a surface: a small cluster", "metal": "Co", "atoms": 3, "substrate": "β-Si₃N₄(0001) with 6.0 Si–H and 6.0 NH per nm²", "series": ["Co clusters on β-Si₃N₄(0001) with 6.0 Si–H and 6.0 NH per nm², by the number of atoms", "Clusters of 3 atoms on β-Si₃N₄(0001) with 6.0 Si–H and 6.0 NH per nm², by the metal", "Clusters of 3 Co atoms, by the substrate"], "slab": "The slab was cut from the bulk crystal, with five atomic planes. Its lowest layers are held at the bulk's places, and their cut bonds are capped with H. Its top was annealed with the learned potential PET-MAD-S 1.6, and r²SCAN+rVV10 then chose among several forms. Its cell has 141 atoms. The crystal's own narrow channels run straight through the slab, to its held back.", "method": "Plane-wave PAW DFT, with a dipole correction, a 2×2 k-mesh and 0.03 eV of Gaussian smearing, from which the energies are extrapolated to none. r²SCAN+rVV10 (cutoff 510 eV) chose the structures. PBEsol (510 eV) and rev-vdW-DF2 (510 eV) relaxed those again wherever they give a value, with no wider search. All are on r²SCAN+rVV10's lattice. In the DFT code each final energy had a search for lower electronic states with collinear spins, which doesn't try every magnetic order. There is no spin–orbit, zero-point or thermal term, and no vibrations were calculated. The free atom is in each method's lowest state, which needn't be the real atom's.", "search": "The learned potentials PET-MAD-S v1.6.0 and PET-OMat-S v1.0.0 (with D3) and a third one relaxed 530 random, grown and altered starts, and any that split or came within 4.3 Å of its periodic image was dropped. r²SCAN+rVV10 at 450 eV on a 1×1 k-mesh shifted off Γ began to relax 8 of their low structures, and went on with 1, of which 1 had the full settings. A potential also chose some of the relaxations' steps, but every structure here ends on DFT's own forces (at most 0.06 eV/Å, or 0.08 in the other relaxed methods).", "definitions": "On the learned potentials most of this metal's clusters break bonds of this surface, so flat and heaped ones aren't compared. The energies are of the lowest structure that was met by relaxing clusters onto the surface, and include any reaction, so the binding against free atoms is only a lower bound. A positive binding is a gain.", "known_errors": "This method missed our own marks against measurements. In r²SCAN+rVV10, dimers' binding on metals had a median error of 47% (0.09 eV; always guessing the measured median gives 34%), too strong in 6 of 14, with the right sign in 10 of 11 changes over 0.1 eV. Lone atoms' binding, nearly all on metals, had a median error of 26% (0.53 eV; always guessing the measured median gives 15%), too strong in 21 of 26, with the right sign in 48 of 62 changes over 0.1 eV. Whether the flat cluster of six is the lower gave the observed wetting in 50 of 59 pairs, and wrongly said 'wets' in 9 and 'does not wet' in 0, while guessing that metals alone are wetted gets 50. No nitride, silica or passivated face was among these. A search of twice the effort from another seed, on 5 random pairs of this sort, ended over 0.1 eV lower for 3 of 10 structures and as much higher for 1 (by at most 0.6 eV, or 4% of that one's binding against free atoms).", "doubts": ["Some of these results are doubtful; see the notes after them."], "energies_eV": {"binding per atom, against lone adatoms": {"r²SCAN+rVV10": 1.16, "PBEsol": 1.41, "rev-vdW-DF2": 1.23}, "energy per atom over the bulk metal": {"r²SCAN+rVV10": 1.95, "PBEsol": 1.77, "rev-vdW-DF2": 1.83}, "binding per atom, against free atoms": {"r²SCAN+rVV10": 2.94, "PBEsol": 4.05, "rev-vdW-DF2": 3.34}}, "agreement_on_the_sign": {"binding per atom, against lone adatoms": "all 3 methods agree"}, "structures_in_r²SCAN+rVV10": {"surface_cell_ang": [[13.16, 0.0], [-6.58, 11.4]], "lowest": {"shape": "planar", "distances_between_neighbours_ang": [2.3, 2.3, 2.3], "each_atom's_nearest_in_the_slab_ang": ["H 1.57, H 1.77, N 2.03, Si 2.23", "H 1.57, H 1.77, N 2.03, Si 2.23", "H 1.57, H 1.77, N 2.03, Si 2.23"], "heights_over_the_clean_slab's_highest_atom_but_H_ang": [1.21, 1.21, 1.21], "slab_bonds_parted": {"H–Si": 3}, "largest_move_of_a_slab_atom_but_H_ang": 0.18, "bader_charge_e": 0.96, "atoms'_Hirshfeld_moments_muB": [1.1, 1.1, 1.1], "moment_of_the_cell_muB": 3.0, "highest_filled_and_lowest_empty_level_on_the_mesh_from_the_vacuum_eV": [-4.3, -3.49], "binding_within_the_cluster_lifted_off_and_frozen_eV": 4.38, "binding_of_that_frozen_cluster_to_the_slab_eV": 4.45, "distance_to_its_periodic_image_ang": 11.0, "atoms_from_its_middle_ang": ["Co -0.45 -1.25 0.00", "Co 1.31 0.24 0.00", "Co -0.86 1.01 0.00"], "nearest_slab_atoms_ang": ["H 0.61 1.26 0.96", "H -1.39 -0.10 0.96", "H 0.78 -1.15 0.96", "N -1.97 -1.44 -1.34", "N -0.27 2.43 -1.34", "N 2.23 -0.98 -1.34", "Si -2.53 0.28 -1.27", "Si 1.50 2.05 -1.27", "Si 1.03 -2.33 -1.27", "H -0.48 3.29 -0.83", "H 3.09 -1.23 -0.83", "H -2.61 -2.06 -0.83", "N -2.14 0.98 -2.84", "N 0.22 -2.35 -2.84", "N 1.92 1.37 -2.84", "Si -1.21 2.41 -2.82", "Si -1.49 -2.25 -2.82", "Si 2.69 -0.16 -2.82"]}}, "lone_adatom": {"binding_against_the_free_atom_eV": {"r²SCAN+rVV10": 1.78, "PBEsol": 2.64, "rev-vdW-DF2": 2.11}, "in_r²SCAN+rVV10": {"each_atom's_nearest_in_the_slab_ang": ["H 1.51, N 2.03, Si 2.13"], "heights_over_the_clean_slab's_highest_atom_but_H_ang": [1.24], "slab_bonds_parted": {"H–Si": 1}, "largest_move_of_a_slab_atom_but_H_ang": 0.12, "bader_charge_e": -0.05, "atoms'_Hirshfeld_moments_muB": [1.2], "moment_of_the_cell_muB": 1.0, "highest_filled_and_lowest_empty_level_on_the_mesh_from_the_vacuum_eV": [-4.08, -2.06]}}, "free_atom's_unpaired_electrons": {"r²SCAN+rVV10": 3.0, "PBEsol": 3.0, "rev-vdW-DF2": 3.0, "HSE06+D3(BJ)": 3.0}, "bulk_metal_cohesive_energy_eV": {"r²SCAN+rVV10": 4.89, "PBEsol": 5.82, "rev-vdW-DF2": 5.17}, "fcc_Co_over_the_hcp_that_is_the_reference_eV": {"r²SCAN+rVV10": -0.04, "PBEsol": 0.02, "rev-vdW-DF2": 0.02}, "clean_slab_in_r²SCAN+rVV10": {"band_edges_from_the_vacuum_on_a_3x3_mesh_through_Gamma_eV": [-5.17, -0.59]}, "other_runs": "Those of the lone adatom, the clean slab and the other references are in this pair's record of two atoms, and each smaller cluster's in its own.", "notes_on_the_results": {"doubts": ["On the learned potentials, bonds of the slab parted under 56% of the clusters of four that were let down on it. Such structures are many, so a lower one may well have been missed, for the lone adatom too."]}, "run_times": ["relaxations with a learned potential, and not DFT, 2 runs (144 atoms): 9 to 22 s each on one shared H100.", "search for a cluster's structures on the learned potential PET-MAD-S v1.6.0 (144 atoms): 2,139 s on 8 vCPUs (AMD EPYC).", "search for a cluster's structures on the learned potential PET-OMat-S v1.0.0 (144 atoms): 1,351 s on 8 vCPUs (AMD EPYC).", "r²SCAN+rVV10 points of a first look at a cluster, in the DFT code, 5 runs (144 atoms): 13 to 18 s each on one H100.", "r²SCAN+rVV10 points of a first look at a cluster (first steps chosen on PET-MAD-S v1.6.0, corrected to them), in the DFT code, 2 runs (144 atoms): 22 to 25 s each on one H100.", "r²SCAN+rVV10 points of a first look at a cluster (first steps chosen on PET-OMat-S v1.0.0, corrected to them), in the DFT code (144 atoms): 20 s on one H100.", "r²SCAN+rVV10 points that relax a cluster (first steps chosen on PET-OMat-S v1.0.0, corrected to them), in the DFT code (144 atoms): 34 s on one H100.", "r²SCAN+rVV10 points that relax a cluster, with the search for lower states (first steps chosen on PET-OMat-S v1.0.0, corrected to them), in the DFT code (144 atoms): 36 s on one H100.", "PBEsol points that relax a cluster, with the search for lower states (first steps chosen on PET-OMat-S v1.0.0, corrected to them), in the DFT code (144 atoms): 52 s on one H100.", "rev-vdW-DF2 points that relax a cluster, with the search for lower states (first steps chosen on PET-OMat-S v1.0.0, corrected to them), in the DFT code (144 atoms): 54 s on one H100.", "r²SCAN+rVV10 single points of a cluster lifted off its slab, with the search for lower states, in the DFT code (3 atoms): 22 s on one H100."]}